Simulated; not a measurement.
{"series": "Tensile strength of grain boundaries of Al (fcc) with Ga", "what_changes": "the boundary, and with it the coverage", "about": "These values are gathered from the members' own records, and the series may have further members that aren't given here. A pair of members is compared in the methods that have both. The methods disagree on it if two put it in opposite orders, each by more than any stated margin, and it's otherwise too close to tell if one is within that margin. Signs are counted likewise. A percentage is null where the mean size is within the margin. Agreement between methods doesn't show that they're right.", "quantities": [{"quantity": "the ideal tensile strength, in GPa", "methods_and_checks": ["Plane-wave PAW DFT in VASP 6.6.1 (our patched build, which its runs name), at 0 K, without vibrations or spin–orbit coupling. A periodic bicrystal is stretched along its boundaries' normal, with its width held at the bulk's and no shear strain, and its atoms are relaxed at each step. The strength is the highest normal stress on that path. r²SCAN, PBEsol and RPBE each have a path of their own, on their own lattice and with their own random shaking. The cell is too small for a crack or a dislocation to start locally, so this is an ideal strength, far above a real one. In our tests, other shaking and a finer k-mesh changed 15 strengths of six boundaries by a median 2%, but one by over 10% (Cu with Bi), and moved Cu's stresses before the peak by up to 9% of its strength, and Al's by about 5%. Merely rerunning an Ir boundary that rearranges changed its strength by up to 12%. Doubling the cell's narrow side lowered the strength of Mo's Σ5 (310) by 11%, and made the Σ3 (111) of Mo and W give way sooner too, but didn't change that of NiAl's Σ5 (310). A second code, our DFT code, with the unstretched cell's height and shear relaxed, gave seven r²SCAN strengths from 5% lower to 0.5% higher. This sort passed its lab check, of the sign of a guest's effect in metals, but with no margin. By the median of two or three boundaries, r²SCAN had the right sign for 36 of 37 pairs of guest and metal that mechanical tests find embrittled, and for 4 of 6 that they find strengthened. Three of those six changes are within 2% of zero, and it wrongly has Th weaken Ir by about 30%. Two more pairs had too few values. Most of the measurements are loose, and the strengths' sizes are unchecked."], "members": [{"member": "Σ5 (210)[001] symmetric tilt boundary, at 5.6 atoms per nm²", "r²SCAN": 8.3, "PBEsol": 8.8, "RPBE": 6.4}, {"member": "Σ7 (321)[-111] symmetric tilt boundary, at 3.4 atoms per nm²", "note": "In r²SCAN and RPBE, the boundary with Ga left its starting form before its highest stress, as neighbours slid by over 1 Å, so that is a rearranged structure's. In PBEsol, the boundary with Ga gave way in part before its highest stress, so that is a rearranged structure's, and may depend much on the steps and the shaking.", "r²SCAN": 9.1, "PBEsol": 9.2, "RPBE": 7.3}, {"member": "Σ9 (221)[1-10] symmetric tilt boundary, at 2.1 atoms per nm²", "note": "In r²SCAN and PBEsol, the boundary with Ga gave way in part before its highest stress, so that is a rearranged structure's, and may depend much on the steps and the shaking. In PBEsol, the clean boundary gave way in part before its highest stress, so that is a rearranged structure's, and may depend much on the steps and the shaking. In RPBE, the clean boundary left its starting form before its highest stress, as neighbours slid by over 1 Å, so that is a rearranged structure's.", "r²SCAN": 9.1, "PBEsol": 9.7, "RPBE": 7.7}], "agreement": {"margin": 0.5, "all methods": {"on_each_member's_sign": {"agree": 3, "disagree": 0}, "on_each_pair's_order": {"agree": 1, "disagree": 0, "too_close_to_tell": 2}}, "PBEsol against r²SCAN": {"on_each_member's_sign": {"agree": 3, "disagree": 0}, "on_each_pair's_order": {"agree": 1, "disagree": 0, "too_close_to_tell": 2}, "mean_difference": 0.4, "mean_absolute_difference_as_percent_of_the_mean_size": 4.5, "mean_absolute_difference_in_changes_between_members_as_percent_of_their_mean_size": 62.5}, "RPBE against r²SCAN": {"on_each_member's_sign": {"agree": 3, "disagree": 0}, "on_each_pair's_order": {"agree": 2, "disagree": 0, "too_close_to_tell": 1}, "mean_difference": -1.7, "mean_absolute_difference_as_percent_of_the_mean_size": 19.2, "mean_absolute_difference_in_changes_between_members_as_percent_of_their_mean_size": 62.5}}}, {"quantity": "its change from that of the clean boundary, in per cent", "methods_and_checks": ["Plane-wave PAW DFT in VASP 6.6.1 (our patched build, which its runs name), at 0 K, without vibrations or spin–orbit coupling. A periodic bicrystal is stretched along its boundaries' normal, with its width held at the bulk's and no shear strain, and its atoms are relaxed at each step. The strength is the highest normal stress on that path. r²SCAN, PBEsol and RPBE each have a path of their own, on their own lattice and with their own random shaking. The cell is too small for a crack or a dislocation to start locally, so this is an ideal strength, far above a real one. In our tests, other shaking and a finer k-mesh changed 15 strengths of six boundaries by a median 2%, but one by over 10% (Cu with Bi), and moved Cu's stresses before the peak by up to 9% of its strength, and Al's by about 5%. Merely rerunning an Ir boundary that rearranges changed its strength by up to 12%. Doubling the cell's narrow side lowered the strength of Mo's Σ5 (310) by 11%, and made the Σ3 (111) of Mo and W give way sooner too, but didn't change that of NiAl's Σ5 (310). A second code, our DFT code, with the unstretched cell's height and shear relaxed, gave seven r²SCAN strengths from 5% lower to 0.5% higher. This sort passed its lab check, of the sign of a guest's effect in metals, but with no margin. By the median of two or three boundaries, r²SCAN had the right sign for 36 of 37 pairs of guest and metal that mechanical tests find embrittled, and for 4 of 6 that they find strengthened. Three of those six changes are within 2% of zero, and it wrongly has Th weaken Ir by about 30%. Two more pairs had too few values. Most of the measurements are loose, and the strengths' sizes are unchecked."], "members": [{"member": "Σ5 (210)[001] symmetric tilt boundary, at 5.6 atoms per nm²", "r²SCAN": -23.1, "PBEsol": -19.3, "RPBE": -33.0}, {"member": "Σ7 (321)[-111] symmetric tilt boundary, at 3.4 atoms per nm²", "note": "In r²SCAN and RPBE, the boundary with Ga left its starting form before its highest stress, as neighbours slid by over 1 Å, so that is a rearranged structure's. In PBEsol, the boundary with Ga gave way in part before its highest stress, so that is a rearranged structure's, and may depend much on the steps and the shaking.", "r²SCAN": -3.6, "PBEsol": -3.5, "RPBE": -9.4}, {"member": "Σ9 (221)[1-10] symmetric tilt boundary, at 2.1 atoms per nm²", "note": "In r²SCAN and PBEsol, the boundary with Ga gave way in part before its highest stress, so that is a rearranged structure's, and may depend much on the steps and the shaking. In PBEsol, the clean boundary gave way in part before its highest stress, so that is a rearranged structure's, and may depend much on the steps and the shaking. In RPBE, the clean boundary left its starting form before its highest stress, as neighbours slid by over 1 Å, so that is a rearranged structure's.", "r²SCAN": -3.2, "PBEsol": 4.7, "RPBE": -2.5}], "agreement": {"margin": 10.0, "all methods": {"on_each_member's_sign": {"agree": 1, "disagree": 0, "too_close_to_tell": 2}, "on_each_pair's_order": {"agree": 2, "disagree": 0, "too_close_to_tell": 1}}, "PBEsol against r²SCAN": {"on_each_member's_sign": {"agree": 1, "disagree": 0, "too_close_to_tell": 2}, "on_each_pair's_order": {"agree": 2, "disagree": 0, "too_close_to_tell": 1}, "mean_difference": 3.93, "mean_absolute_difference_as_percent_of_the_mean_size": null, "mean_absolute_difference_in_changes_between_members_as_percent_of_their_mean_size": 39.2}, "RPBE against r²SCAN": {"on_each_member's_sign": {"agree": 1, "disagree": 0, "too_close_to_tell": 2}, "on_each_pair's_order": {"agree": 2, "disagree": 0, "too_close_to_tell": 1}, "mean_difference": -5.0, "mean_absolute_difference_as_percent_of_the_mean_size": null, "mean_absolute_difference_in_changes_between_members_as_percent_of_their_mean_size": 53.3}}}]}